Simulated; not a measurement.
{"formula": "FrCuInF6", "space_group": "Imma", "property": "Bader charges", "method": {"name": "r²SCAN, with Bader's analysis of the density", "program": "our DFT code", "known_error": "In our tests on over 100 crystals, our DFT code's and VASP's mean charges of an element differed by 0.01 e in the median, and by about 0.3 e at most, in perchlorates, where our DFT code's match a calculation with all the electrons."}, "notes": ["Sites are numbered by element in the order of the structure's list, and are given only where an element's atoms differ by 0.05 e or more.", "A Bader charge is not an oxidation state: in a salt it's usually smaller, and in an alloy it also counts how the atoms share the space.", "Our own script averages the atoms' charges, and gives any maximum of the density on a bond between two like atoms of a non-metal or metalloid to those atoms.", "The values leave out spin–orbit coupling.", "The remaining notes are on the crystal's structure and ground state.", "Nearly all the compounds of Fr from which the hull is built are copies of like elements' compounds, so a missing competing phase is likelier than usual.", "r²SCAN can choose the wrong magnetic order, or give one to a crystal that really has none."], "caution": "The crystal's structure or ground state is in some doubt; see the notes after the results.", "structure": {"cell": {"a": 7.237, "b": 7.848, "c": 10.929}, "sites": [["Fr", "4e", 0, 0.25, 0.6004], ["Cu", "4c", 0.25, 0.25, 0.25], ["In", "4a", 0, 0, 0], ["F", "4e", 0, 0.25, 0.2962], ["F", "4e", 0, 0.25, 0.9252], ["F", "16j", 0.2092, 0.0606, 0.1198]], "relaxed_in": "r²SCAN", "starting_structure": "a guess, made by putting other elements into another crystal's structure, with its cell estimated from like compounds, by learned potentials and a fit to DFT's volumes"}, "values": {"mean_charges_e": {"Fr": 0.96, "Cu": 1.46, "In": 2.19, "F": -0.77}, "charges_of_unlike_sites_e": {"F1": -0.72, "F2": -0.79, "F3": -0.78}, "mean_basin_volumes_Å3": {"Fr": 43.1, "Cu": 8.7, "In": 11.2, "F": 15.4}}, "ground_state": {"method": "r²SCAN", "program": "our DFT code", "energy_above_hull_meV_per_atom": 0, "magnetic_order": "antiferromagnetic"}, "notes_on_the_results": {"notes": ["The remaining notes are on the crystal's structure and ground state.", "Without a U, the gap in r²SCAN of a compound with moments on an open d shell can be several times too narrow."]}, "run_times": {"this_property": ["Our DFT code, r²SCAN single point with Bader charges (18 atoms, 5×5×5 k-mesh, spin-polarised): 55 s on 16 vCPUs (Intel Xeon)."]}}